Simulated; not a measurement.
{"formula": "Bi2MoO4(TeO3)2", "space_group": "C2/c", "property": "orbital make-up of the electronic states", "method": {"name": "r²SCAN+rVV10, with Löwdin's projections of the states", "program": "our DFT code", "known_error": "In our tests on 61 crystals, our DFT code and VASP agreed within 0.05 eV on a centre and 1 point on a share nine times in ten, but another choice of orbitals often changes a share by 10 to 60% of itself, and typically moves a centre by 0.1 eV, or by 0.3 for an early metal's d and 0.7 for a metal's p."}, "notes": ["Our DFT code projects the states on free atoms' orbitals, made orthogonal by Löwdin's method, and our own script averages over energy, so counts and shares are approximate.", "A shell's centre is the mean energy of the middle 80% of its filled states, over all its element's atoms, and its marks are the means around their 10% and 90% points. Its count includes its share of the bonds, so a formally empty shell has one too.", "What a shell has below the lowest energy that is counted, as in the 2s bands of N, O and F, is left out, so its count can be short.", "Energies are from the valence-band top, and states are counted down to −12 eV, or −17 for Bi 6s and Te 5s. A shell may have gaps between its marks, so its centre is a mean and needn't be a level. Weight in a distant band can pull a mark far out, and the centre too.", "The shares of the highest filled and the lowest empty state are means over any states that are degenerate with them. Those within 0.3 eV can differ, since a flatter band nearby can outweigh that state.", "The rest of the states lies in shells that aren't named, such as most elements' outer s, or in no orbital, as between the atoms. Most metals' empty p shells aren't projected on, so their neighbours' counts and shares take in part of that weight.", "These states are calculated without spin–orbit coupling, which would split Bi 6p and Te 5p.", "The remaining notes are on the crystal's structure and ground state.", "Without spin–orbit coupling, a wide gap in r²SCAN+rVV10 of an oxide of Bi is typically within about 10% of the measured edge of absorption.", "With spin–orbit coupling a gap in r²SCAN+rVV10 is usually too narrow, so it needn't be nearer the real one than the gap without."], "caution": "The crystal's structure or ground state is in some doubt; see the notes after the results.", "values": {"filled_shells": {"Bi 6s": {"electrons_per_atom": 1.8, "centre_eV": -8.07, "lower_mark_eV": -10.5, "upper_mark_eV": -0.9}, "Bi 6p": {"electrons_per_atom": 1.2, "centre_eV": -4.08, "lower_mark_eV": -6.1, "upper_mark_eV": -1.8}, "Mo 4d": {"electrons_per_atom": 3.4, "centre_eV": -4.51, "lower_mark_eV": -5.9, "upper_mark_eV": -2.6}, "Te 5s": {"electrons_per_atom": 1.3, "centre_eV": -8.09, "lower_mark_eV": -10.5, "upper_mark_eV": -1.0}, "Te 5p": {"electrons_per_atom": 1.9, "centre_eV": -4.22, "lower_mark_eV": -6.1, "upper_mark_eV": -1.1}, "O 2p": {"electrons_per_atom": 4.9, "centre_eV": -2.82, "lower_mark_eV": -6.0, "upper_mark_eV": -0.9}}, "shares_within_0.3_eV_of_the_valence_band_top_percent": {"O 2p": 72, "Bi 6s": 10, "Te 5p": 6, "Te 5s": 6, "Bi 6p": 2, "Mo 4d": 1, "the rest": 3}, "shares_within_0.3_eV_of_the_conduction_band_bottom_percent": {"Mo 4d": 49, "O 2p": 25, "Bi 6p": 15, "Te 5p": 5, "the rest": 6}, "shares_of_the_highest_filled_state_percent": {"O 2p": 74, "Te 5s": 9, "Bi 6s": 8, "Te 5p": 6, "Bi 6p": 1, "the rest": 3}, "shares_of_the_lowest_empty_state_percent": {"Mo 4d": 46, "O 2p": 22, "Bi 6p": 18, "Te 5p": 8, "the rest": 6}}, "structure": {"cell": {"a": 12.523, "b": 5.622, "c": 12.154, "beta": 90.75}, "sites": [["Bi", "8f", 0.0914, 0.2431, 0.0467], ["Mo", "4e", 0, 0.8131, 0.25], ["Te", "8f", 0.193, 0.2672, 0.358], ["O", "8f", 0.0023, 0.0926, 0.8994], ["O", "8f", 0.0758, 0.3933, 0.4379], ["O", "8f", 0.1093, 0.3796, 0.7405], ["O", "8f", 0.1173, 0.1135, 0.2436], ["O", "8f", 0.2185, -0.0018, 0.4495]], "relaxed_in": "r²SCAN+rVV10", "starting_structure": "a guess, made by putting other elements into another crystal's structure, and relaxing or resizing it with learned potentials"}, "ground_state": {"method": "r²SCAN+rVV10", "program": "our DFT code", "energy_above_hull_meV_per_atom": 0, "magnetic_order": "none"}, "notes_on_the_results": {"notes": ["The remaining notes are on the crystal's structure and ground state.", "The ground state's band edges weren't searched for again with spin–orbit coupling, so its gap with that may be too wide."]}, "run_times": {"this_property": ["Our DFT code, r²SCAN+rVV10 single point with density of states (30 atoms, 75 k-points, 605-point k-mesh for the density of states): 88 s on 16 vCPUs (AMD EPYC)."]}}